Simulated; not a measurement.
{"material": "F-43m GaSb(110) on Pm-3m SrZrO₃(110)", "family": "junctions of semiconductors and insulators", "design": {"substrate": "SrZrO3 Pm-3m", "film": "GaSb", "fit": 1}, "method": "One abrupt interface between two stoichiometric slabs in vacuum, at 0 K, with the film strained to the substrate. Indices are on the axes of each space group's standard setting. Each crystal was relaxed beforehand in r²SCAN+rVV10 in VASP. The learned potential PET-MAD ranked its faces and endings, and with D3 chose the arrangement, and but for magnetic metals and some other magnets set the film's thinning and inner displacements and each slab's far face, which DFT holds as they are. r²SCAN+rVV10 in our DFT code (PAW, 480 eV, dipole correction) relaxed up to 6 Å on each side of the interface, and the same atoms of each slab alone, for up to three pairs of endings. The values are those of the pair with the highest work of separation less the cost of its two cuts, which is the potential's less what the bare slabs gain in DFT. Band edges are those of the unstrained bulk crystals in HSE06, plus any spin–orbit shift from r²SCAN in VASP, lined up by the atoms' potentials in each slab's middle, and followed to the interface along any field there.", "check_against_measurements": {"summary": "The valence offsets were compared with published measurements on 103 pairs, whatever face was measured, and the conduction offsets on 40, many of them derived from measured gaps. They were 0.91 and 0.93 eV off (root mean square). Half of the valence offsets were within 0.38 eV, but 19 missed by over 1 eV, and the worst by 3.9 eV. Sorted afterwards, those with a face that is said to be made neutral by a partly filled plane, or with a warning of a field, did no better than predicting no change, and those with a gap of over 6 eV were about 1.2 eV off. The work and the dipole are unchecked. About a fifth of the library was added after this comparison: most of its magnets, ordered alloys and semimetals, every crystal of over 24 atoms, and those with Pr, Nd or a noble gas.", "properties": {"valence offset": {"bar": "missed, with a mean error in a change of 0.92 eV, against a bar of 0.35 and 1.76 for predicting no change", "least_change_taken_as_resolved": "0.95 eV"}, "conduction offset": {"bar": "missed, with a mean error in a change of 0.70 eV, against a bar of 0.35 and 1.42 for predicting no change", "least_change_taken_as_resolved": "0.95 eV"}}}, "known_limit": "Our DFT code often warns that a k-mesh, which is shifted off Γ, lacks the crystal's symmetry. For 107 bulk crystals with that warning, the HSE06 gaps were within 0.1 eV of VASP's. Its effect on the slabs is untested.", "warnings": ["Nothing tests how far the two crystals would react in time, or whether this interface could be grown. Other faces, endings or oxygen contents can give very different values."], "caution": "Some of these results are doubtful; see the notes after them.", "substrate": {"formula": "SrZrO3", "space_group": "Pm-3m", "lattice_lengths_A": [4.14, 4.14, 4.14], "face": "(110)", "cells_in_the_ending": 1, "outer_planes_before_relaxing": "O, SrZrO at 1.5 Å, O₂ at 2.9 Å (the cut goes through a plane of O₂, and leaves it partly filled, with O)", "on_the_relaxed_bare_face": "each element's outermost atom lies at a depth of 0.0 Å for O, 0.9 Å for Sr and 0.9 Å for Zr", "hse06_gap_eV": 4.85, "r2scan_rvv10_gap_without_spin_orbit_coupling_eV": 3.9, "spin_orbit_coupling_included": true, "bare_ionisation_energy_eV": 7.04, "bare_electron_affinity_eV": 2.19}, "film": {"formula": "GaSb", "space_group": "F-43m", "lattice_lengths_A": [6.11, 6.11, 6.11], "face": "(110)", "cells_in_the_ending": 1, "outer_planes_before_relaxing": "GaSb, GaSb at 2.2 Å", "on_the_relaxed_bare_face": "each element's outermost atom lies at a depth of 0.0 Å for Sb and 0.8 Å for Ga", "note": "The lattice lengths are the unstrained crystal's, and the bare levels the strained film's.", "hse06_gap_eV": 0.61, "r2scan_rvv10_gap_without_spin_orbit_coupling_eV": 0.49, "spin_orbit_coupling_included": true, "bare_ionisation_energy_eV": 4.45, "bare_electron_affinity_eV": 3.84}, "fit": "1 cell of GaSb(110) on 1 of SrZrO₃(110), with [1-10] along [001], in 24.2 Å² and 57 atoms; the film is strained by −4.2% and −4.2% in the plane and +2.9% along its normal", "values": {"valence_offset_eV": 3.91, "conduction_offset_eV": -0.33, "work_of_separation_J_per_m2": 1.29, "shortest_distance_across_A": 1.92, "interface_dipole_eV": 1.32, "alignment": "straddling (type I), with the lower conduction edge in GaSb and the higher valence edge in GaSb"}, "standard_errors": {}, "definitions": {"valence_offset_eV": "The film's valence edge less the substrate's.", "conduction_offset_eV": "The film's conduction edge less the substrate's.", "work_of_separation_J_per_m2": "The energy to part the interface into two relaxed slabs, with the film still strained.", "shortest_distance_across_A": "The shortest distance between an atom of the substrate and one of the film.", "interface_dipole_eV": "How far joining raises the film's levels against the substrate's, from where a common vacuum level puts them."}, "search": ["the learned potential PET-MAD, with D3's dispersion, relaxed 32 placings, and has a work of separation of 1.27 J/m² for this one", "SrZrO₃ ends, before relaxing and in one cell of its face, in O, SrZrO at 1.5 Å, O₂ at 2.9 Å (the cut goes through a plane of O₂, and leaves it partly filled, with O)", "GaSb ends, before relaxing and in one cell of its face, in GaSb, GaSb at 2.2 Å"], "other_endings": [], "bonding": "shortest distance across 1.92 Å (Ga–O, the film's atom first); contacts within 1.17 times their covalent radii and 0.7 Å of both atoms' shortest: Ga–O 4.1 per nm² at 1.92 Å, Sb–Sr 4.1 per nm² at 3.37 Å, Sb–Zr 8.3 per nm² at 3.59–3.60 Å", "structure": {"cell_A": [[4.14, 0.0, 0.0], [0.0, 5.855, 0.0], [0.0, 0.0, 57.6]], "symbols": "O Sr Zr O O O Sr Zr O O O Sr Zr O O O Sr Zr O O O Sr Zr O O O Sr Zr O O O Sr Zr O O Ga Sb Ga Sb Ga Sb Ga Sb Ga Sb Ga Sb Ga Sb Ga Sb Ga Sb Ga Sb Ga Sb", "substrate_atoms": 35, "positions_from_the_learned_potential_A": [[2.07, 4.83, 6.98], [0.0, 0.12, 7.84], [2.07, 3.13, 7.89], [0.0, 2.68, 7.69], [2.07, 1.16, 9.05], [2.07, 4.01, 9.65], [4.14, 3.08, 10.94], [2.07, 0.03, 10.73], [0.0, 5.76, 10.77], [2.07, 4.39, 12.25], [2.07, 1.46, 12.25], [0.0, 0.0, 13.71], [2.07, 2.93, 13.71], [0.0, 2.93, 13.71], [2.07, 1.46, 15.18], [2.07, 4.39, 15.18], [0.0, 2.93, 16.64], [2.07, 0.0, 16.64], [0.0, 0.0, 16.64], [2.07, 4.39, 18.1], [2.07, 1.46, 18.1], [0.0, 0.0, 19.57], [2.07, 2.93, 19.57], [0.0, 2.93, 19.57], [2.07, 1.46, 21.03], [2.07, 4.39, 21.03], [0.0, 3.06, 22.32], [2.07, 5.84, 22.52], [4.14, 5.82, 22.49], [2.07, 4.0, 23.6], [2.07, 0.9, 24.38], [4.14, 5.53, 25.4], [2.07, 2.81, 25.19], [4.14, 2.89, 24.9], [2.06, 4.42, 26.49], [2.05, 3.12, 49.79], [4.12, 1.82, 50.62], [4.13, 0.71, 48.19], [2.06, 5.01, 48.01], [2.06, 3.59, 45.81], [4.13, 2.05, 45.88], [4.13, 0.69, 43.62], [2.06, 5.0, 43.62], [2.06, 3.61, 41.4], [4.13, 2.08, 41.4], [4.13, 0.69, 39.18], [2.06, 5.0, 39.18], [2.06, 3.61, 36.96], [4.13, 2.08, 36.96], [4.13, 0.69, 34.74], [2.06, 5.0, 34.74], [2.06, 3.61, 32.52], [4.13, 2.08, 32.52], [4.13, 0.72, 30.28], [2.06, 5.03, 30.33], [2.06, 3.55, 28.19], [4.13, 1.92, 27.98]], "relaxed_positions_A": [[2.07, 4.83, 6.98], [0.0, 0.12, 7.84], [2.07, 3.13, 7.89], [0.0, 2.68, 7.69], [2.07, 1.16, 9.05], [2.07, 4.01, 9.65], [4.14, 3.08, 10.94], [2.07, 0.03, 10.73], [0.0, 5.76, 10.77], [2.07, 4.39, 12.25], [2.07, 1.46, 12.25], [0.0, 0.0, 13.71], [2.07, 2.93, 13.71], [0.0, 2.93, 13.71], [2.07, 1.46, 15.18], [2.07, 4.39, 15.18], [0.0, 2.93, 16.64], [2.07, 0.0, 16.64], [0.0, 0.0, 16.64], [2.07, 4.39, 18.1], [2.07, 1.46, 18.1], [0.0, 0.0, 19.57], [2.07, 2.93, 19.57], [0.0, 2.93, 19.57], [2.07, 1.46, 21.03], [2.07, 4.39, 21.03], [-0.0, 3.06, 22.33], [2.07, 5.84, 22.53], [4.14, 5.85, 22.46], [2.07, 4.0, 23.59], [2.07, 0.88, 24.4], [4.14, 5.53, 25.44], [2.07, 2.81, 25.19], [4.14, 2.88, 24.87], [2.07, 4.4, 26.49], [2.06, 3.09, 49.83], [4.13, 1.79, 50.66], [4.13, 0.68, 48.23], [2.06, 4.97, 48.05], [2.06, 3.56, 45.85], [4.13, 2.01, 45.92], [4.13, 0.65, 43.66], [2.06, 4.97, 43.66], [2.06, 3.58, 41.44], [4.13, 2.04, 41.44], [4.13, 0.65, 39.22], [2.06, 4.97, 39.22], [2.06, 3.58, 37.0], [4.13, 2.04, 37.0], [4.13, 0.65, 34.78], [2.06, 4.97, 34.78], [2.06, 3.57, 32.56], [4.13, 2.04, 32.55], [4.13, 0.68, 30.3], [2.06, 4.99, 30.35], [2.06, 3.51, 28.2], [4.13, 1.88, 27.99]], "largest_force_eV_per_A": 0.054}, "notes_on_the_results": {"warnings": ["SrZrO₃'s bare levels, and so the dipole, are those of its partly filled plane, and may be far from a real surface's. So may the line-up, where the crystals hardly bond."]}, "run_times": ["structure search with the learned potential PET-MAD and D3 (57 atoms): 192 s on 16 vCPUs (AMD EPYC).", "r²SCAN+rVV10 potentials and edges of a bulk crystal in our DFT code, 2 runs (2 to 5 atoms): 4 s each on 16 vCPUs (AMD EPYC).", "HSE06 band edges of a bulk crystal in our DFT code, 2 runs (2 to 5 atoms): 7 to 8 s each on 16 vCPUs (AMD EPYC).", "r²SCAN+rVV10 relaxation of a slab in our DFT code, 3 runs (22 to 57 atoms): 31 to 269 s each on 16 vCPUs (AMD EPYC).", "r²SCAN+rVV10 single point of a slab in our DFT code, 3 runs (22 to 57 atoms): 19 to 96 s each on 16 vCPUs (AMD EPYC)."]}